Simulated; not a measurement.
{"film": "amorphous In–Ga–Zn oxide (In:Ga:Zn = 1:4:1)", "defect": "an oxygen vacancy", "series": "Oxygen vacancies in amorphous In–Ga–Zn oxide (In:Ga:Zn = 1:4:1), from site to site", "method": "Plane-wave PAW DFT in our DFT code, at the one k-point (¼, ¼, ¼) and at the film's own fixed lattice. r²SCAN found the structures, with the middle of a smooth cutoff at 330 eV in the searches and then at 540 eV. HSE06, DD-PBE0 and HISS are single points at those structures, at 510 eV. DD-PBE0 has 1/ε∞ = 0.294 of exact exchange, by the film's calculated ε∞, and HISS is a double range-separated hybrid. An even number of electrons was relaxed without spin, and then tested for a lower magnetic state in r²SCAN, but in the hybrids only at saddles with a narrow gap. \"HSE06, relaxed\" is no single point, but has each structure converged again in HSE06. At each charge DFT relaxed starting structures about the site, and for a full shell that stayed there a learned potential proposed more. The lowest form at the site was taken, which needn't be the lowest in the cell. Where hops were searched, it then settled, step by step, into any lower minimum that it reaches with its electrons kept, either over less than 0.2 eV or, if that minimum is no hop away, by a way no higher than its lowest hop. Values are for the settled form unless they say otherwise. A vacancy lies at that O site of the perfect film which is left over when all O are matched to those by the least movement, so it can move while trapped electrons stay on some of the same metals. An ionised one often settles at another site, and its main level then includes that move. Annealing, which wasn't done, would let an ionised one find lower sites and the glass close up further about it, and so raise its levels. A hop moves an O or H by over 1.5 Å to another site, or changes what an H is bonded to. It keeps any trapped electrons at every minimum and saddle on its way, and in r²SCAN has a barrier back of at least 0.15 eV. Its barrier is r²SCAN's highest saddle over the start, with no zero-point energy or correction for images. Where it has several, those within 0.1 eV of that one were tested too, and some lower ones, as where its prefactor is large. Its rate adds the waiting time over any of them that lengthens the wait by a quarter or more in some method. An untested one may still be the slowest. A rate is along that one way, and counts no time in any minimum but the start. A hop's end may fall further. A single hop may be undone, so these aren't the activation energies of diffusion. Climbing-image nudged elastic bands (NEBs) ran towards the likeliest neighbouring minima. A saddle was sought at each hump, and any that converged was relaxed down both sides, until saddles, or NEBs with no hump, joined the two ends, or a few rounds had run. The lowest hops found are given, with each sort of end in turn. Rates are from harmonic transition-state theory with quantum modes and no thermal expansion, times Skodje and Truhlar's tunnelling factor for a parabolic barrier. A prefactor is one saddle's rate divided by exp(−barrier/kT), so it includes the zero-point energy, which the barrier leaves out. Every method's rate has r²SCAN's prefactor, in which any other mode within 15 cm⁻¹ of zero counts as 15. The modes are the whole cell's, at the lower cutoff. Structures and charges are r²SCAN's. In, Ga and Zn count as bonded to O within 2.65, 2.35 and 2.5 Å, and to H within 2.45, 2.2 and 2.25. A bond to O is broken or made if it passes that by 0.15 Å on both sides. Coordinates are in Å from the O, the vacant site, the H or the middle of two H.", "film's_making": "The film is modelled by 8 cubic, periodic and stoichiometric cells of 174 atoms, with no surface and no hydrogen of their own. A learned potential cooled each from a melt, at 10 K/ps from 1,900 to 700 K, at no pressure. r²SCAN relaxed the cells to zero pressure, though a cube keeps a shear stress of about 1 GPa, and aged them: it put a vacancy (neutral, and +2) or a proton at each O, or a hydride beside each metal atom, relaxed, undid that and relaxed again, and kept any form that was over 0.04 eV lower with no O–O or metal–metal bond. A wider search can still find lower ones. A sputtered or ALD film isn't made so, and its structure may differ.", "known_errors": "At 34 sites r²SCAN's search was repeated with twice the effort and another seed. Of their 50 lowest barriers, 37 stayed within 0.05 eV. The rest moved by a median of 24%, and three several-fold, mostly as the defect began in another form. At the full cutoff and with opposite finite differences, 12 hops' r²SCAN prefactors moved by 0.08 of a decade (root mean square; 20%), but the harmonic approximation itself wasn't tested. Converged again in cells eight times as large, in r²SCAN at the lower cutoff, 61 barriers moved by 0.10 eV (root mean square; 12% of their mean), and most where the defect rearranges the film widely. Nine more had saddles whose filled level lay over r²SCAN's conduction edge or within 0.3 eV of it, and at least four of those ionised. Even with their electrons kept at the defect, the nine fell by 25% on average (17% in HSE06 at those structures), and two by over 75%. At the same structures, 31 r²SCAN barriers differed in VASP by 0.05 eV (root mean square; 6%). Against the RPA at the same structures, 36 barriers of defects with H were on average 12% lower in r²SCAN, and 7 to 8% in HSE06 and DD-PBE0, while HISS's scattered by 12%. For 24 of bare vacancies, the root mean square difference was 5% in HSE06 and DD-PBE0, 10% in r²SCAN and 14% in HISS. ", "lab_check": "We found no measured barrier or rate that is known to be this defect's, so these values are unchecked. Models of films' anneals and transistors' drift that were built on like calculations have missed their tests against measurements.", "cell": {"atoms": "In12 Ga48 Zn12 O102", "side_Å": 12.95, "film's_density_g/cm³": 5.53}, "site": "cell 3, site 134 (InGaZn), an O that was chosen at random, apart from its cell's others", "charges": [{"charge": "+2", "start": {"vacant_O_site_in_the_perfect_film": {"its_metals_(and_how_many_O_each_has)": "Ga at 1.91 Å (5 O), Zn at 1.92 Å (4 O), In at 2.44 Å (6 O)", "Bader_charge_e": -1.29, "electron's_potential_energy_over_the_mean_at_O_eV": 0.58}}, "search": "15 relaxations at neighbouring places, 27 NEBs and 28 saddles", "hops": [{"hop": "the vacancy moves", "saddles_on_the_way": 1, "film's_change": {"furthest_move": "O by 2.00 Å", "move_over_0.5_Å": "1 O and 1 Zn", "bonds_broken": "1 Ga–O", "bonds_made": "1 In–O"}, "saddle": {"its_unstable_mode_moves_most": "O", "moving_O's_metals": "Ga at 1.81 Å (5 O), Zn at 1.83 Å (4 O)", "atoms_within_3.5_Å_of_the_moving_O_xyz": "O 0.00 0.00 0.00; Ga 1.47 0.24 -1.04; Zn -1.38 0.30 1.16; Ga -1.40 -0.26 -2.11; O 0.40 -0.51 -2.48; O -2.09 -1.62 -0.98; O -0.37 1.94 2.07; O 1.99 2.03 -0.45; Zn 0.57 2.89 0.56; O 2.98 -0.59 -0.11; O -2.45 1.22 -1.44; Ga 0.45 0.66 3.19; O -0.83 -0.69 3.11; O -3.20 -0.17 1.19; O 2.17 0.27 2.71", "imaginary_wavenumber_cm⁻¹": 155}, "end": {"metals_about_the_emptied_site": "Ga3"}, "end_over_the_start_eV": {"r²SCAN": -0.43, "HSE06": -0.38, "DD-PBE0": -0.37, "HISS": -0.36, "HSE06, relaxed": -0.39}, "barrier_eV": {"r²SCAN": 0.27, "HSE06": 0.27, "DD-PBE0": 0.27, "HISS": 0.23, "HSE06, relaxed": 0.27}, "barrier's_range_across_methods": {"eV": 0.04, "percent_of_their_mean": 14}, "zero-point_change_eV": -0.01, "rates": {"100 °C": {"prefactor_THz": 5.6, "log10_of_the_rate_per_second": {"r²SCAN": 9.1, "HSE06": 9.1, "DD-PBE0": 9.2, "HISS": 9.6, "HSE06, relaxed": 9.1}, "range_in_decades": 0.5}, "250 °C": {"prefactor_THz": 5.7, "log10_of_the_rate_per_second": {"r²SCAN": 10.2, "HSE06": 10.2, "DD-PBE0": 10.2, "HISS": 10.5, "HSE06, relaxed": 10.2}, "range_in_decades": 0.3}, "400 °C": {"prefactor_THz": 5.8, "log10_of_the_rate_per_second": {"r²SCAN": 10.7, "HSE06": 10.8, "DD-PBE0": 10.8, "HISS": 11.0, "HSE06, relaxed": 10.7}, "range_in_decades": 0.3}}}, {"hop": "the vacancy moves", "saddles_on_the_way": 5, "film's_change": {"furthest_move": "O by 2.59 Å", "move_over_0.5_Å": "11 O and 7 Ga", "bonds_broken": "8 Ga–O and 1 Zn–O", "bonds_made": "1 In–O, 6 Ga–O and 2 Zn–O"}, "saddle": {"its_unstable_mode_moves_most": "O", "moving_O's_metals": "Zn at 1.92 Å (4 O), Ga at 1.96 Å (5 O), Ga at 2.11 Å (5 O)", "atoms_within_3.5_Å_of_the_moving_O_xyz": "O 0.00 0.00 0.00; Zn -0.90 1.05 1.34; Ga -0.13 -1.91 -0.42; Ga -0.58 0.50 -1.96; O 0.31 -1.15 -2.12; Ga 2.06 1.38 -0.67; O 0.68 1.92 -1.86; O -1.83 1.79 -1.05; O -0.38 -2.60 1.30; O -2.72 0.63 1.57; O 3.28 0.35 0.39; O 1.39 -3.06 -0.55; O 0.08 2.62 2.20; Zn -0.26 -1.67 3.00", "imaginary_wavenumber_cm⁻¹": 100}, "end": {"metals_about_the_emptied_site": "Ga3Zn"}, "end_over_the_start_eV": {"r²SCAN": 0.23, "HSE06": 0.21, "DD-PBE0": 0.17, "HISS": 0.07, "HSE06, relaxed": 0.21}, "barrier_eV": {"r²SCAN": 0.97, "HSE06": 0.98, "DD-PBE0": 0.98, "HISS": 0.97, "HSE06, relaxed": 0.98}, "barrier's_range_across_methods": {"eV": 0.01, "percent_of_their_mean": 1}, "zero-point_change_eV": 0.01, "rates": {"100 °C": {"prefactor_THz": 8.6, "log10_of_the_rate_per_second": {"r²SCAN": -0.2, "HSE06": -0.3, "DD-PBE0": -0.2, "HISS": -0.2, "HSE06, relaxed": -0.3}, "range_in_decades": 0.1}, "250 °C": {"prefactor_THz": 10.0, "log10_of_the_rate_per_second": {"r²SCAN": 3.6, "HSE06": 3.6, "DD-PBE0": 3.6, "HISS": 3.6, "HSE06, relaxed": 3.6}, "range_in_decades": 0.1}, "400 °C": {"prefactor_THz": 11.0, "log10_of_the_rate_per_second": {"r²SCAN": 5.8, "HSE06": 5.7, "DD-PBE0": 5.7, "HISS": 5.8, "HSE06, relaxed": 5.7}, "range_in_decades": 0.1}}}, {"hop": "the vacancy moves", "saddles_on_the_way": 4, "at_the_highest": "a rearrangement on the way", "film's_change": {"furthest_move": "O by 1.83 Å", "move_over_0.5_Å": "11 O, 6 Ga, 1 In and 2 Zn", "bonds_broken": "2 In–O, 7 Ga–O and 3 Zn–O", "bonds_made": "2 In–O, 7 Ga–O and 3 Zn–O"}, "saddle": {"its_unstable_mode_moves_most": "Ga", "moving_O's_metals": "Ga at 1.92 Å (4 O), Ga at 1.96 Å (4 O), In at 2.12 Å (4 O)", "atoms_within_3.5_Å_of_the_moving_O_xyz": "O 0.00 0.00 0.00; Ga -0.82 0.91 -1.48; Ga 1.82 0.61 -0.42; In -0.77 0.23 1.96; O 0.96 1.16 -1.96; Ga 1.20 -2.05 -0.91; O 2.49 -1.10 -0.09; O 0.06 -1.51 2.53; O -1.64 2.44 -0.95; O -1.73 -0.18 -2.66; O -2.43 1.45 1.68; O 0.84 -1.91 -2.74; O -2.11 -2.69 0.56; O -0.08 2.05 2.80", "imaginary_wavenumber_cm⁻¹": 95}, "end": {"metals_about_the_emptied_site": "InGa2Zn"}, "end_over_the_start_eV": {"r²SCAN": 0.57, "HSE06": 0.47, "DD-PBE0": 0.4, "HISS": 0.2, "HSE06, relaxed": 0.46}, "barrier_eV": {"r²SCAN": 1.04, "HSE06": 1.03, "DD-PBE0": 1.02, "HISS": 0.96, "HSE06, relaxed": 1.03}, "barrier's_range_across_methods": {"eV": 0.07, "percent_of_their_mean": 7}, "zero-point_change_eV": 0.03, "rates": {"100 °C": {"prefactor_THz": 5.0, "log10_of_the_rate_per_second": {"r²SCAN": -1.3, "HSE06": -1.2, "DD-PBE0": -1.1, "HISS": -0.3, "HSE06, relaxed": -1.3}, "range_in_decades": 1.0}, "250 °C": {"prefactor_THz": 6.6, "log10_of_the_rate_per_second": {"r²SCAN": 2.8, "HSE06": 2.9, "DD-PBE0": 3.0, "HISS": 3.6, "HSE06, relaxed": 2.9}, "range_in_decades": 0.7}, "400 °C": {"prefactor_THz": 7.4, "log10_of_the_rate_per_second": {"r²SCAN": 5.1, "HSE06": 5.2, "DD-PBE0": 5.2, "HISS": 5.7, "HSE06, relaxed": 5.1}, "range_in_decades": 0.6}}}]}, {"charge": "0", "start": {"vacant_O_site_in_the_perfect_film": {"its_metals_(and_how_many_O_each_has)": "Ga at 1.91 Å (5 O), Zn at 1.92 Å (4 O), In at 2.44 Å (6 O)", "Bader_charge_e": -1.29, "electron's_potential_energy_over_the_mean_at_O_eV": 0.58}, "trapped_electrons": {"of_the_highest_filled_level": "In with 4 O has 34% (and gains 0.88 e)"}}, "search": "16 relaxations at neighbouring places, 18 NEBs and 13 saddles", "ionising": "It can give electrons to the conduction band. In r²SCAN the lowest such way found has its top 0.29 eV over the start. That is only an upper bound, and has no rate, since the band lies well over its true edge at this k-point.", "hops": "None with a converged saddle and its electrons trapped all the way was found within about 3.5 eV, which doesn't show that there is none."}], "note_on_the_runs": "A run of rough relaxations has up to four, with the time of all and the steps of the longest.", "run_times": ["rough r²SCAN relaxations of a search, in our DFT code, 8 runs (173 atoms): 323 to 1,164 s each on 4 vCPUs (AMD EPYC, Intel Xeon).", "rough r²SCAN bands, with their saddles and descents, in our DFT code, 27 runs (173 atoms): 93 to 3,701 s each on 8 vCPUs (AMD EPYC, Intel Xeon).", "rough r²SCAN bands, with their saddles and descents, in our DFT code, 18 runs (173 atoms): 171 to 2,817 s each on 4 vCPUs (AMD EPYC, Intel Xeon).", "r²SCAN saddle search and single point, in our DFT code, 4 runs (173 atoms): 204 to 399 s each on 8 vCPUs (AMD EPYC).", "single points in HSE06, DD-PBE0, HISS, with the search for lower states, in our DFT code, 6 runs (173 atoms): 44 to 57 s each on one H100.", "HSE06 saddle search and single point, in our DFT code, 3 runs (173 atoms): 33 to 37 s each on one H100.", "r²SCAN relaxation and single point, in our DFT code, 3 runs (173 atoms): 242 to 498 s each on 8 vCPUs (AMD EPYC, Intel Xeon).", "HSE06 relaxation and single point, in our DFT code, 3 runs (173 atoms): 24 to 32 s each on one H100.", "the whole cell's rough r²SCAN force constants, by finite differences, in our DFT code, 4 runs (173 atoms): 186 to 220 s each on one H100."]}